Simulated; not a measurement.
{"series": "Adsorption of ammonia and the primary amines, RNH2, on TiN(111), with a full layer of NH in the places of the next N, beyond DFT", "what_changes": "the group R", "about": "These values are gathered from the members' own records, and the series may have further members that aren't given here. A pair of members is compared in the methods that have both. The methods disagree on it if two put it in opposite orders, each by more than any stated margin, and it's otherwise too close to tell if one is within that margin. Signs are counted likewise. A percentage is null where the mean size is within the margin. Agreement between methods doesn't show that they're right.", "quantities": [{"quantity": "adsorption energy, in eV", "methods_and_checks": ["Plane-wave PAW DFT, with one adsorbate in a periodic slab's cell. A learned potential proposed the poses, r²SCAN+rVV10 relaxed the best, and the other functionals took its lowest structure, which they relaxed again on metals and left as it was elsewhere, so another form may be lower in them. Each value is for the lowest structure found in which the adsorbate stays whole, counted from the clean slab and the free adsorbate, and is negative for binding. A member that reacted in every start, or in effect in its lowest structure, is missing. Reactions weren't searched for and no barrier was calculated, so a member with no remark on a lower product may be only metastable too. Members can also differ in their cell, as each one's coverage shows, and unlike surfaces in their slab's thickness and in how fully they're ended. The methods beyond DFT are single points on r²SCAN+rVV10's structures. The RPA takes the whole slab and PBEsol's orbitals, and rSE adds renormalised single excitations. A CCSD(T)-corrected value is RPA+rSE's on the slab, or failing that r²SCAN+rVV10's, plus CCSD(T)'s difference from it on a capped cluster."], "members": [{"member": "NH3", "note": "1.1 per nm²; hydrogen-bonded; in r²SCAN+rVV10 its class is unchecked against measurements; in RPA its class is unchecked against measurements", "RPA": -0.16, "r²SCAN+rVV10": -0.23, "rev-vdW-DF2": -0.2, "vdW-DF2": -0.2}, {"member": "MeNH2", "note": "1.1 per nm²; no bond to the surface; in r²SCAN+rVV10 its class is unchecked against measurements; in RPA its class is unchecked against measurements", "RPA": -0.24, "r²SCAN+rVV10": -0.33, "rev-vdW-DF2": -0.27, "vdW-DF2": -0.27}, {"member": "aniline", "note": "1.1 per nm²; no bond to the surface; in r²SCAN+rVV10 its class is unchecked against measurements; in RPA its class is unchecked against measurements", "RPA": -0.47, "r²SCAN+rVV10": -0.6, "rev-vdW-DF2": -0.5, "vdW-DF2": -0.51}], "agreement": {"margin": 0.05, "all methods": {"on_each_member's_sign": {"agree": 3, "disagree": 0}, "on_each_pair's_order": {"agree": 3, "disagree": 0}}, "r²SCAN+rVV10 against RPA": {"on_each_member's_sign": {"agree": 3, "disagree": 0}, "on_each_pair's_order": {"agree": 3, "disagree": 0}, "mean_difference": -0.0967, "mean_absolute_difference_as_percent_of_the_mean_size": 33.3, "mean_absolute_difference_in_changes_between_members_as_percent_of_their_mean_size": 19.4}, "rev-vdW-DF2 against RPA": {"on_each_member's_sign": {"agree": 3, "disagree": 0}, "on_each_pair's_order": {"agree": 3, "disagree": 0}, "mean_difference": -0.0333, "mean_absolute_difference_as_percent_of_the_mean_size": 11.5, "mean_absolute_difference_in_changes_between_members_as_percent_of_their_mean_size": 3.2}, "vdW-DF2 against RPA": {"on_each_member's_sign": {"agree": 3, "disagree": 0}, "on_each_pair's_order": {"agree": 3, "disagree": 0}, "mean_difference": -0.0367, "mean_absolute_difference_as_percent_of_the_mean_size": 12.6, "mean_absolute_difference_in_changes_between_members_as_percent_of_their_mean_size": 3.2}}}]}